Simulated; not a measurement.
{"reaction": "Si(CH3)2(N(CH3)2)(NH2) + NH3 → Si(CH3)(N(CH3)2)(NH2)2 + CH4", "what": "Protolysis in the gas: the NH2 of NH3 takes the place of CH3 on Si, and that leaves with its H.", "about": "One reaction of two uncharged molecules in the gas. The first is a precursor for atomic layer or chemical vapour deposition, a fragment of one or the product of its earlier exchanges, and the other a co-reactant, etchant, by-product or radical that it may meet. Such reactions run where doses overlap, and are only analogues of those on a surface. The reaction was listed by rule, so the same pair may react faster in another way, and its molecules may never have been made. Each is taken as a monomer, though some, such as BH3 and many of Al's, dimerise. Formulas show which atoms are joined, and no multiple bonds.", "method": {"program": "PySCF 2.15.1, in Gaussian basis sets with density fitting. Elements beyond Kr have scalar-relativistic core potentials, and lighter ones no relativity.", "search": "The learned potential OrbMol-v2 searched each molecule's shapes, conformers and spins. It sought the path from random guesses with the bonds half made, and by drawing the free molecules together, and followed each saddle down on both sides. Isomers of one complex are taken to interconvert freely.", "structures": "The lowest few forms of each molecule and the lowest path's saddles were relaxed in ωB97X-D3(BJ), in def2-TZVP with def2-SVP on C and H. So were that path's intermediates, and the reactants' complex and the deepest one where the potential binds them by over 34 kJ/mol, in one whole spin. That functional also gave the harmonic vibrations (by finite differences), the dipoles, the Mayer bond orders and the Hirshfeld charges, whose free atoms are spherical, spin-restricted Hartree–Fock ones.", "energies": "Single points on those structures in def2-TZVPD, with no counterpoise correction. ωB97M-V is the main method, and each molecule has the spin that is lowest in it. Open shells are unrestricted, and so is a singlet saddle, pair's complex or molecule with a partly filled d shell, where ωB97X-D3(BJ) finds that lower. Those states were tested for stability only in that functional, from which the others start. The d⁰ molecules of Cr, Ru and Os were tested too, unless a doubt says otherwise, but are taken as open shells only where all four functionals prefer that by 8 kJ/mol or more, since exact exchange favours it. Other singlet molecules are restricted and untested. r²SCAN has no exact exchange, and usually puts barriers too low. Spin–orbit coupling is left out, but for the levels of free O, OH and halogen atoms, which are from separate first-order PBE0 runs in our DFT code.", "CCSD(T)": "On restricted Hartree–Fock orbitals with a frozen core, in def2-TZVPP, plus MP2's change on going to def2-QZVPP. It isn't extrapolated to a complete basis. Transition metals' outer s and p shells, and the d shells of Ga to Br and In to I, are correlated in these valence bases with no counterpoise correction, which overbinds their saddles and complexes (by up to 26 kJ/mol, or 39%, in a few tests in MP2).", "thermal_terms": "Ideal gases at 1 bar, of rigid rotors with unscaled harmonic vibrations, each in one conformer. The entropy of modes under about 100 cm⁻¹ is damped by Grimme's formula. All the methods share these terms.", "rates": "Transition-state theory from the free reactants over each saddle, with Eckart's tunnelling. That is in series with their meeting, as hard spheres 5 Å across, and with the products' parting, by detailed balance with such a meeting (or for a single product, with its falling apart at kT/h). They're forward rates, in the limit of high pressure, with any complex in a steady state. An error of 10 kJ/mol changes one eightfold at 300 °C. The shared entropies' error can be tenfold too, and isn't in the spread."}, "known_errors": ["Against measurements on small molecules, ωB97M-V missed three of our five marks. Its reaction enthalpies are off by 7 kJ/mol on average (8%) in 27 cases with no transition metal, which passed, and by 20 (24%) in 14 with one, which missed. Its 16 rates of abstraction are off threefold on average, which passed. Its 12 other rates are off twentyfold, and their changes between like cases by 106%, which missed. The worst are its only two of transition metals: Ti(NMe2)4 with NH3 is ten million times too slow, for no known reason, and Fe(CO)4 with H2, which changes spin, 20,000 times too fast. Its 20 activation energies are off by 7 kJ/mol (42%), which missed. In that order CCSD(T), which lacks that Ti case, is off by 6%, 16%, elevenfold, eightfold and 21%. Four more cases have no calculated rate. Nearly all the rates are of silanes and germanes, and none is of Mo, W, Ru, Rh or Ir, nor of an exchange between centres, a silylation, an addition to an oxo or a transfer of O.", "In 47 random cases with a rate, most of them small, a separate search from other random starts gave one over ten times higher in 1 (2%), by 300,000 times, and over ten times lower in 2.", "DFT refines only the potential's lowest saddle for a stage, unless that fails. "], "molecules": {"Si(CH3)2(N(CH3)2)(NH2)": {"spin": "singlet", "reacting_bonds": ["Si–C 1.87 Å, order 1.12"], "charges_e": ["Si +0.43"], "dipole_D": 0.47, "symmetry_number": 1}, "NH3": {"spin": "singlet", "reacting_bonds": ["H–N 1.01 Å, order 1.00"], "dipole_D": 1.7, "symmetry_number": 3}, "Si(CH3)(N(CH3)2)(NH2)2": {"spin": "singlet", "reacting_bonds": ["Si–N 1.72 Å, order 1.20"], "charges_e": ["Si +0.45"], "dipole_D": 0.31, "symmetry_number": 1}, "CH4": {"spin": "singlet", "reacting_bonds": ["H–C 1.10 Å, order 1.00"], "dipole_D": 0.0, "symmetry_number": 12}}, "reaction_enthalpy_at_298_K_kJ_mol": {"ωB97M-V": -69.3, "PW6B95-D3(BJ)": -70.5, "PBE0-D3(BJ)": -65.1, "r²SCAN-D4": -70.4, "CCSD(T)": -69.5, "range": "5.4 kJ/mol, 8% of their mean size", "signs": "agree"}, "of_which_zero_point_kJ_mol": 1.2, "reaction_entropy_at_298_K_J_mol_K": -14.7, "ωB97M-V_reaction_free_energy_at_1_bar_kJ_mol": {"100 °C": -63.9, "200 °C": -62.5, "300 °C": -61.0, "400 °C": -59.6}, "paths": [{"whole_spin": "singlet", "tries": 208, "path": "The lowest found. A lower one may exist.", "stages": [{"saddle_between": "the reactants' complex and the products' complex, by descents on the potential, whose saddle is like this one", "imaginary_mode_cm-1": "1046i", "enthalpy_over_the_free_reactants_at_298_K_kJ_mol": {"ωB97M-V": 192.6, "PW6B95-D3(BJ)": 192.7, "PBE0-D3(BJ)": 184.6, "r²SCAN-D4": 180.9, "CCSD(T)": 198.5, "range": "17.6 kJ/mol, 9% of their mean size", "signs": "agree"}, "of_which_zero_point_kJ_mol": 0.7, "entropy_at_298_K_J_mol_K": -169.3, "parting": ["Si–C 2.42 Å, order 0.54", "H–N 1.15 Å, order 0.60"], "forming": ["Si–N 1.88 Å, order 0.72", "H–C 1.61 Å, order 0.35"], "other_bonds_between_the_two": ["Si–H 1.99 Å, order 0.13"], "charge_on_the_first_reactants_atoms_e": -0.22, "structure_Å": "C 0.00 0.00 0.00; H 0.22 0.61 -0.89; H 0.74 -0.83 0.02; H -0.99 -0.46 -0.16; N 0.00 0.81 1.20; C -0.35 -0.01 2.35; H 0.34 -0.87 2.50; H -1.37 -0.42 2.24; H -0.33 0.59 3.28; Si 1.28 2.03 1.44; C 0.54 3.04 2.85; H 1.18 2.97 3.74; H -0.48 2.72 3.11; H 0.51 4.10 2.57; C 2.97 3.76 1.42; H 3.25 3.49 2.45; H 3.87 3.60 0.79; H 2.79 4.85 1.45; N 2.65 1.01 1.46; H 2.54 0.01 1.50; H 3.59 1.33 1.59; N 0.98 2.97 -0.16; H 1.79 3.60 0.34; H 0.04 3.31 -0.31; H 1.34 2.52 -0.99"}]}], "rates": {"°C": [100, 200, 300, 400], "log10_rate_constant_cm3_per_molecule_and_s": {"ωB97M-V": [-41.9, -36.1, -32.3, -29.5], "PW6B95-D3(BJ)": [-41.9, -36.1, -32.3, -29.5], "PBE0-D3(BJ)": [-40.7, -35.2, -31.5, -28.9], "r²SCAN-D4": [-40.2, -34.8, -31.2, -28.6], "CCSD(T)": [-42.7, -36.7, -32.8, -30.0], "range": [2.5, 1.9, 1.6, 1.4]}, "ωB97M-V_log10_chance_per_collision": [-32.6, -26.9, -23.1, -20.4], "ωB97M-V_limited_at_300_°C_by": "a saddle", "ωB97M-V_tunnelling_factor_at_the_highest_saddle": [2.2, 1.6, 1.4, 1.2]}, "run_times": ["search over shapes, conformers and spins, with the learned potential OrbMol-v2, 4 runs (4 to 21 atoms): 9 to 94 s each on 4 vCPUs (AMD EPYC, Intel Xeon).", "ωB97X-D3(BJ) relaxations and vibrations, and single points in four functionals, in PySCF, 2 runs (20 to 21 atoms): 816 to 978 s each on 8 vCPUs (AMD EPYC, Intel Xeon).", "ωB97X-D3(BJ) relaxations and vibrations, and single points in four functionals, in PySCF, 2 runs (4 to 5 atoms): 15 to 16 s each on 4 vCPUs (AMD EPYC).", "search for a reaction's path, with the learned potential OrbMol-v2, 2 runs (25 atoms): 1,171 to 1,537 s each on 16 vCPUs (AMD EPYC).", "ωB97X-D3(BJ) saddle search and vibrations, and single points in four functionals, in PySCF (25 atoms): 1,452 s on 8 vCPUs (AMD EPYC).", "CCSD(T) in a triple-zeta basis, and MP2 in that and a quadruple-zeta one, in PySCF, 3 runs (20 to 25 atoms): 1,749 to 5,773 s each on 32 vCPUs (AMD EPYC).", "CCSD(T) in a triple-zeta basis, and MP2 in that and a quadruple-zeta one, in PySCF, 2 runs (4 to 5 atoms): 7 to 8 s each on 4 vCPUs (AMD EPYC)."]}